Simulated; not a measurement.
{"formula": "RbTiSeS2", "space_group": "P-1", "property": "orbital make-up of the electronic states", "method": {"name": "r²SCAN+rVV10, with Löwdin's projections of the states", "program": "our DFT code", "known_error": "In our tests on 61 crystals, our DFT code and VASP agreed within 0.05 eV on a centre and 1 point on a share nine times in ten, but another choice of orbitals often changes a share by 10 to 60% of itself, and typically moves a centre by 0.1 eV, or by 0.3 for an early metal's d and 0.7 for a metal's p."}, "notes": ["Our DFT code projects the states on free atoms' orbitals, made orthogonal by Löwdin's method, and our own script averages over energy, so counts and shares are approximate.", "A shell's centre is the mean energy of the middle 80% of its filled states, over all its element's atoms, and its marks are the means around their 10% and 90% points. Its count includes its share of the bonds, so a formally empty shell has one too.", "Energies are from the valence-band top, and states are counted down to −17 eV. A shell may have gaps between its marks, so its centre is a mean and needn't be a level. Weight in a distant band can pull a mark far out, and the centre too.", "The shares of the highest filled and the lowest empty state are means over any states that are degenerate with them. Those within 0.3 eV can differ, since a flatter band nearby can outweigh that state.", "The rest of the states lies in shells that aren't named, such as most elements' outer s, or in no orbital, as between the atoms. Most metals' empty p shells aren't projected on, so their neighbours' counts and shares take in part of that weight.", "These states are calculated without spin–orbit coupling, which would split Rb 4p and Se 4p."], "caution": "The crystal's structure or ground state is in some doubt; see the notes after the results.", "values": {"filled_shells": {"Rb 4p": {"electrons_per_atom": 6.0, "centre_eV": -10.53, "lower_mark_eV": -10.8, "upper_mark_eV": -10.4}, "Ti 3d": {"electrons_per_atom": 2.6, "centre_eV": null, "lower_mark_eV": null, "upper_mark_eV": -1.3}, "Se 4p": {"electrons_per_atom": 4.5, "centre_eV": -2.21, "lower_mark_eV": -4.9, "upper_mark_eV": -0.4}, "S 3p": {"electrons_per_atom": 4.7, "centre_eV": -2.43, "lower_mark_eV": -3.8, "upper_mark_eV": -1.0}}, "shares_within_0.3_eV_of_the_valence_band_top_percent": {"Se 4p": 77, "S 3p": 18, "Ti 3d": 3, "the rest": 3}, "shares_within_0.3_eV_of_the_conduction_band_bottom_percent": {"Ti 3d": 82, "S 3p": 7, "Se 4p": 5, "the rest": 5}, "shares_of_the_highest_filled_state_percent": {"Se 4p": 77, "S 3p": 20, "Ti 3d": 1, "the rest": 2}, "shares_of_the_lowest_empty_state_percent": {"Ti 3d": 83, "Se 4p": 6, "S 3p": 5, "the rest": 6}}, "structure": {"cell": {"a": 6.31, "b": 6.323, "c": 7.992, "alpha": 92.18, "beta": 114.09, "gamma": 111.21}, "sites": [["Rb", "2i", 0.2259, 0.1572, 0.3791], ["Ti", "2i", 0.2262, 0.5135, 0.9389], ["Se", "2i", 0.2035, 0.6186, 0.6293], ["S", "2i", 0.2225, 0.6673, 0.2056], ["S", "2i", 0.3395, 0.211, 0.9759]], "relaxed_in": "r²SCAN+rVV10", "starting_structure": "a guess, made by putting other elements into another crystal's structure, and relaxing or resizing it with learned potentials"}, "ground_state": {"method": "r²SCAN+rVV10", "program": "our DFT code", "energy_above_hull_meV_per_atom": 12, "magnetic_order": "none"}, "notes_on_the_results": {"notes": ["Part of Ti 3d lies far down, among the s bands, which pull its lower mark down to −7.1 eV, and can pull its centre too, which comes out at −2.61 eV, so neither is given as a value.", "The highest energy at which Rb 4p holds most of the states is −10.32 eV, and the next band begins 5.70 eV above that.", "The remaining notes are on the crystal's structure and ground state.", "At its size, the gap in r²SCAN+rVV10 is typically 20 to 40% too narrow, by our tests, and can be under half the real one."]}, "run_times": {"this_property": ["Our DFT code, r²SCAN+rVV10 single point with density of states (10 atoms, 100 k-points, 800-point k-mesh for the density of states): 60 s on 16 vCPUs (Intel Xeon)."]}}